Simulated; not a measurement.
{"material": "F-43m AlAs(110) on P-3m1 HfSe₂(0001)", "family": "junctions of semiconductors and insulators", "design": {"substrate": "HfSe2", "film": "AlAs", "fit": 1}, "method": "One abrupt interface between two stoichiometric slabs in vacuum, at 0 K, with the film strained to the substrate. Indices are on the axes of each space group's standard setting. Each crystal was relaxed beforehand in r²SCAN+rVV10 in VASP. The learned potential PET-MAD ranked its faces and endings, and with D3 chose the arrangement, and but for magnetic metals and some other magnets set the film's thinning and inner displacements and each slab's far face, which DFT holds as they are. r²SCAN+rVV10 in our DFT code (PAW, 480 eV, dipole correction) relaxed up to 6 Å on each side of the interface, and the same atoms of each slab alone, for up to three pairs of endings. The values are those of the pair with the highest work of separation less the cost of its two cuts, which is the potential's less what the bare slabs gain in DFT. Band edges are those of the unstrained bulk crystals in HSE06, plus any spin–orbit shift from r²SCAN in VASP, lined up by the atoms' potentials in each slab's middle, and followed to the interface along any field there.", "check_against_measurements": {"summary": "The valence offsets were compared with published measurements on 103 pairs, whatever face was measured, and the conduction offsets on 40, many of them derived from measured gaps. They were 0.91 and 0.93 eV off (root mean square). Half of the valence offsets were within 0.38 eV, but 19 missed by over 1 eV, and the worst by 3.9 eV. Sorted afterwards, those with a face that is said to be made neutral by a partly filled plane, or with a warning of a field, did no better than predicting no change, and those with a gap of over 6 eV were about 1.2 eV off. The work and the dipole are unchecked. About a fifth of the library was added after this comparison: most of its magnets, ordered alloys and semimetals, every crystal of over 24 atoms, and those with Pr, Nd or a noble gas.", "properties": {"valence offset": {"bar": "missed, with a mean error in a change of 0.92 eV, against a bar of 0.35 and 1.76 for predicting no change", "least_change_taken_as_resolved": "0.95 eV"}, "conduction offset": {"bar": "missed, with a mean error in a change of 0.70 eV, against a bar of 0.35 and 1.42 for predicting no change", "least_change_taken_as_resolved": "0.95 eV"}}}, "known_limit": "Our DFT code often warns that a k-mesh, which is shifted off Γ, lacks the crystal's symmetry. For 107 bulk crystals with that warning, the HSE06 gaps were within 0.1 eV of VASP's. Its effect on the slabs is untested.", "warnings": ["Nothing tests how far the two crystals would react in time, or whether this interface could be grown. Other faces, endings or oxygen contents can give very different values."], "substrate": {"formula": "HfSe2", "space_group": "P-3m1", "lattice_lengths_A": [3.755, 3.755, 6.19], "face": "(0001)", "cells_in_the_ending": 1, "outer_planes_before_relaxing": "Se, Hf at 1.6 Å", "on_the_relaxed_bare_face": "each element's outermost atom lies at a depth of 0.0 Å for Se and 1.6 Å for Hf", "hse06_gap_eV": 1.0, "r2scan_rvv10_gap_without_spin_orbit_coupling_eV": 0.78, "spin_orbit_coupling_included": true, "bare_ionisation_energy_eV": 5.87, "bare_electron_affinity_eV": 4.87}, "film": {"formula": "AlAs", "space_group": "F-43m", "lattice_lengths_A": [5.667, 5.667, 5.667], "face": "(110)", "cells_in_the_ending": 1, "outer_planes_before_relaxing": "AlAs, AlAs at 2.0 Å", "on_the_relaxed_bare_face": "each element's outermost atom lies at a depth of 0.0 Å for As and 0.7 Å for Al", "note": "The lattice lengths are the unstrained crystal's, and the bare levels the strained film's.", "hse06_gap_eV": 1.98, "r2scan_rvv10_gap_without_spin_orbit_coupling_eV": 1.76, "spin_orbit_coupling_included": true, "bare_ionisation_energy_eV": 5.72, "bare_electron_affinity_eV": 3.74}, "fit": "6 cells of AlAs(110) on 11 of HfSe₂(0001), with [1-1-1] along [5-4-10], in 134.3 Å² and 240 atoms; the film is strained by +2.5% and −3.9% in the plane and +0.2% along its normal", "values": {"valence_offset_eV": 0.09, "conduction_offset_eV": 1.07, "work_of_separation_J_per_m2": 0.22, "shortest_distance_across_A": 3.39, "interface_dipole_eV": -0.06, "alignment": "between types I and II, as the two valence edges are nearly level"}, "standard_errors": {}, "definitions": {"valence_offset_eV": "The film's valence edge less the substrate's.", "conduction_offset_eV": "The film's conduction edge less the substrate's.", "work_of_separation_J_per_m2": "The energy to part the interface into two relaxed slabs, with the film still strained.", "shortest_distance_across_A": "The shortest distance between an atom of the substrate and one of the film.", "interface_dipole_eV": "How far joining raises the film's levels against the substrate's, from where a common vacuum level puts them."}, "search": ["the learned potential PET-MAD, with D3's dispersion, relaxed 32 placings, and has a work of separation of 0.21 J/m² for this one", "HfSe₂ ends, before relaxing and in one cell of its face, in Se, Hf at 1.6 Å", "AlAs ends, before relaxing and in one cell of its face, in AlAs, AlAs at 2.0 Å"], "other_endings": [], "bonding": "shortest distance across 3.39 Å (As–Se, the film's atom first); contacts within 1.17 times their covalent radii and 0.7 Å of both atoms' shortest: none", "structure": {"cell_A": [[-1.877, 9.755, 0.0], [-13.142, -3.252, 0.0], [0.0, 0.0, 56.0]], "symbols": "Se Hf Se Se Hf Se Se Hf Se Se Hf Se Se Hf Se Se Hf Se Se Hf Se Se Hf Se Se Hf Se Se Hf Se Se Hf Se Se Hf Se Se Hf Se Se Hf Se Se Hf Se Se Hf Se Se Hf Se Se Hf Se Se Hf Se Se Hf Se Se Hf Se Se Hf Se Se Hf Se Se Hf Se Se Hf Se Se Hf Se Se Hf Se Se Hf Se Se Hf Se Se Hf Se Se Hf Se Se Hf Se Se Hf Se Se Hf Se Se Hf Se Se Hf Se Se Hf Se Se Hf Se Se Hf Se Se Hf Se Se Hf Se Se Hf Se Se Hf Se Se Hf Se Al As Al As Al As Al As Al As Al As Al As Al As Al As Al As Al As Al As Al As Al As Al As Al As Al As Al As Al As Al As Al As Al As Al As Al As Al As Al As Al As Al As Al As Al As Al As Al As Al As Al As Al As Al As Al As Al As Al As Al As Al As Al As Al As Al As Al As Al As Al As Al As Al As Al As Al As Al As Al As Al As", "substrate_atoms": 132, "positions_from_the_learned_potential_A": [[-9.39, 1.08, 7.27], [-11.27, -0.01, 8.82], [-11.27, 2.17, 10.38], [-9.39, 1.08, 13.48], [-11.26, -0.0, 15.04], [-11.26, 2.17, 16.59], [-9.39, 1.08, 19.67], [-11.26, -0.0, 21.23], [-11.26, 2.17, 22.78], [-9.41, 1.08, 25.86], [-11.25, 0.0, 27.46], [-11.23, 2.18, 29.02], [-11.27, 4.33, 7.27], [-13.15, 3.25, 8.82], [-13.14, 5.42, 10.38], [-11.26, 4.34, 13.48], [-13.14, 3.25, 15.04], [-13.14, 5.42, 16.59], [-11.26, 4.34, 19.67], [-13.14, 3.25, 21.23], [-13.14, 5.42, 22.78], [-11.29, 4.34, 25.88], [-13.14, 3.25, 27.47], [-13.11, 5.43, 29.03], [-5.63, 1.08, 7.27], [-7.51, -0.01, 8.82], [-7.51, 2.17, 10.38], [-5.63, 1.08, 13.48], [-7.51, -0.0, 15.04], [-7.51, 2.17, 16.59], [-5.63, 1.08, 19.67], [-7.51, -0.0, 21.23], [-7.51, 2.17, 22.78], [-5.61, 1.09, 25.86], [-7.51, -0.0, 27.38], [-7.51, 2.17, 28.92], [-7.51, 4.33, 7.27], [-9.39, 3.25, 8.82], [-9.39, 5.42, 10.38], [-7.51, 4.34, 13.48], [-9.39, 3.25, 15.04], [-9.39, 5.42, 16.59], [-7.51, 4.34, 19.67], [-9.39, 3.25, 21.23], [-9.39, 5.42, 22.78], [-7.49, 4.33, 25.85], [-9.39, 3.26, 27.39], [-9.36, 5.42, 28.93], [-9.39, 7.59, 7.27], [-11.27, 6.5, 8.82], [-9.39, -1.08, 10.38], [-9.39, 7.59, 13.48], [-11.26, 6.5, 15.04], [-9.39, -1.08, 16.59], [-9.39, 7.59, 19.67], [-11.26, 6.5, 21.23], [-9.39, -1.08, 22.78], [-9.39, 7.58, 25.84], [-11.26, 6.51, 27.42], [-9.36, -1.08, 28.98], [-1.88, 1.08, 7.27], [-3.76, -0.01, 8.82], [-3.76, 2.17, 10.38], [-1.88, 1.08, 13.48], [-3.75, -0.0, 15.04], [-3.75, 2.17, 16.59], [-1.88, 1.08, 19.67], [-3.75, -0.0, 21.23], [-3.75, 2.17, 22.78], [-1.86, 1.1, 25.9], [-3.75, 0.01, 27.43], [-3.77, 2.17, 29.0], [-3.76, 4.33, 7.27], [-5.64, 3.25, 8.82], [-5.63, 5.42, 10.38], [-3.75, 4.34, 13.48], [-5.63, 3.25, 15.04], [-5.63, 5.42, 16.59], [-3.75, 4.34, 19.67], [-5.63, 3.25, 21.23], [-5.63, 5.42, 22.78], [-3.73, 4.35, 25.89], [-5.62, 3.26, 27.42], [-5.64, 5.43, 28.99], [-5.63, 7.59, 7.27], [-7.51, 6.5, 8.82], [-5.63, -1.08, 10.38], [-5.63, 7.59, 13.48], [-7.51, 6.5, 15.04], [-5.63, -1.08, 16.59], [-5.63, 7.59, 19.67], [-7.51, 6.5, 21.23], [-5.63, -1.08, 22.78], [-5.61, 7.6, 25.87], [-7.5, 6.5, 27.39], [-5.64, -1.08, 28.95], [-11.27, -2.17, 7.27], [-1.88, 9.75, 8.82], [-13.14, -1.08, 10.38], [-11.26, -2.17, 13.48], [0.0, 0.0, 15.04], [-13.14, -1.08, 16.59], [-11.26, -2.17, 19.67], [0.0, 0.0, 21.23], [-13.14, -1.08, 22.78], [-11.28, -2.16, 25.91], [-15.02, 6.5, 27.48], [-13.14, -1.07, 29.02], [-13.14, 1.08, 7.27], [-1.88, 3.25, 8.82], [-1.88, 5.42, 10.38], [-13.14, 1.08, 13.48], [-1.88, 3.25, 15.04], [-1.88, 5.42, 16.59], [-13.14, 1.08, 19.67], [-1.88, 3.25, 21.23], [-1.88, 5.42, 22.78], [-13.14, 1.09, 25.92], [-1.88, 3.26, 27.46], [-1.88, 5.43, 29.01], [-1.88, 7.59, 7.27], [-3.76, 6.5, 8.82], [-3.76, 8.67, 10.38], [-1.88, 7.59, 13.48], [-3.75, 6.5, 15.04], [-3.75, 8.67, 16.59], [-1.88, 7.59, 19.67], [-3.75, 6.5, 21.23], [-3.75, 8.67, 22.78], [-1.86, 7.6, 25.91], [-3.75, 6.51, 27.44], [-3.77, 8.68, 29.0], [-13.18, -1.32, 48.03], [-3.45, 6.86, 48.73], [-2.7, 7.83, 46.6], [-1.23, 0.51, 46.48], [-0.33, 1.63, 44.48], [-3.56, 6.77, 44.52], [-2.69, 7.84, 42.5], [-1.23, 0.52, 42.5], [-0.34, 1.61, 40.49], [-3.58, 6.75, 40.49], [-2.69, 7.84, 38.48], [-1.23, 0.52, 38.48], [-0.33, 1.62, 36.49], [-3.56, 6.77, 36.46], [-2.7, 7.82, 34.38], [-1.23, 0.5, 34.49], [-13.18, -1.32, 32.93], [-3.45, 6.86, 32.25], [-6.61, 0.31, 48.03], [-10.02, 5.24, 48.73], [-9.27, 6.2, 46.6], [-7.8, -1.12, 46.48], [-6.9, 0.0, 44.48], [-10.13, 5.15, 44.52], [-9.26, 6.22, 42.5], [-7.8, -1.11, 42.5], [-6.91, -0.01, 40.49], [-10.15, 5.12, 40.49], [-9.26, 6.22, 38.48], [-7.8, -1.11, 38.48], [-6.91, -0.01, 36.5], [-10.13, 5.14, 36.47], [-9.27, 6.2, 34.39], [-7.8, -1.12, 34.49], [-6.6, 0.31, 32.94], [-10.04, 5.23, 32.28], [-12.24, 5.72, 48.03], [-13.77, 0.9, 48.73], [-13.02, 1.87, 46.6], [-13.44, 4.3, 46.48], [-12.54, 5.42, 44.48], [-13.89, 0.81, 44.52], [-13.01, 1.88, 42.5], [-13.43, 4.31, 42.5], [-12.54, 5.41, 40.49], [-13.9, 0.79, 40.49], [-13.01, 1.88, 38.48], [-13.43, 4.31, 38.48], [-12.54, 5.42, 36.49], [-13.88, 0.8, 36.46], [-13.02, 1.86, 34.39], [-13.44, 4.29, 34.49], [-12.27, 5.72, 32.93], [-13.76, 0.91, 32.26], [-5.67, 7.35, 48.03], [-7.2, 2.53, 48.73], [-6.45, 3.49, 46.6], [-6.86, 5.93, 46.48], [-5.97, 7.05, 44.48], [-7.32, 2.44, 44.52], [-6.44, 3.51, 42.5], [-6.86, 5.94, 42.5], [-5.97, 7.03, 40.49], [-7.33, 2.41, 40.49], [-6.44, 3.51, 38.48], [-6.86, 5.94, 38.48], [-5.97, 7.04, 36.5], [-7.32, 2.43, 36.47], [-6.44, 3.5, 34.41], [-6.86, 5.93, 34.49], [-5.68, 7.35, 32.93], [-7.19, 2.55, 32.29], [-9.42, 3.02, 48.03], [-10.96, -1.81, 48.73], [-10.2, -0.84, 46.6], [-10.62, 1.59, 46.48], [-9.72, 2.71, 44.48], [-11.07, -1.9, 44.52], [-10.2, -0.83, 42.5], [-10.62, 1.6, 42.5], [-9.73, 2.7, 40.49], [-11.09, -1.92, 40.49], [-10.2, -0.83, 38.48], [-10.62, 1.6, 38.48], [-9.72, 2.71, 36.5], [-11.07, -1.91, 36.46], [-10.2, -0.85, 34.38], [-10.62, 1.58, 34.49], [-9.43, 3.01, 32.95], [-10.96, -1.81, 32.25], [-2.85, 4.64, 48.03], [-4.39, -0.18, 48.73], [-3.63, 0.79, 46.6], [-4.05, 3.22, 46.48], [-3.15, 4.34, 44.48], [-4.5, -0.27, 44.52], [-3.63, 0.8, 42.5], [-4.05, 3.23, 42.5], [-3.16, 4.32, 40.49], [-4.52, -0.3, 40.49], [-3.63, 0.8, 38.48], [-4.05, 3.23, 38.48], [-3.15, 4.33, 36.5], [-4.5, -0.28, 36.46], [-3.62, 0.78, 34.39], [-4.04, 3.21, 34.5], [-2.86, 4.63, 32.94], [-4.37, -0.17, 32.26]], "relaxed_positions_A": [[-9.39, 1.08, 7.27], [-11.27, -0.01, 8.82], [-11.27, 2.17, 10.38], [-9.39, 1.08, 13.48], [-11.26, 0.0, 15.04], [-11.26, 2.17, 16.59], [-9.39, 1.08, 19.67], [-11.26, 0.0, 21.23], [-11.26, 2.17, 22.78], [-9.41, 1.08, 25.85], [-11.25, -0.0, 27.46], [-11.23, 2.18, 29.02], [-11.27, 4.33, 7.27], [-13.15, 3.25, 8.82], [-13.14, 5.42, 10.38], [-11.26, 4.34, 13.48], [-13.14, 3.25, 15.04], [-13.14, 5.42, 16.59], [-11.26, 4.34, 19.67], [-13.14, 3.25, 21.23], [-13.14, 5.42, 22.78], [-11.29, 4.33, 25.88], [-13.14, 3.25, 27.48], [-13.12, 5.43, 29.04], [-5.63, 1.08, 7.27], [-7.51, -0.01, 8.82], [-7.51, 2.17, 10.38], [-5.63, 1.08, 13.48], [-7.51, 0.0, 15.04], [-7.51, 2.17, 16.59], [-5.63, 1.08, 19.67], [-7.51, 0.0, 21.23], [-7.51, 2.17, 22.78], [-5.6, 1.09, 25.85], [-7.51, 0.0, 27.38], [-7.51, 2.16, 28.93], [-7.51, 4.33, 7.27], [-9.39, 3.25, 8.82], [-9.39, 5.42, 10.38], [-7.51, 4.34, 13.48], [-9.39, 3.25, 15.04], [-9.39, 5.42, 16.59], [-7.51, 4.34, 19.67], [-9.39, 3.25, 21.23], [-9.39, 5.42, 22.78], [-7.49, 4.34, 25.84], [-9.38, 3.26, 27.39], [-9.36, 5.42, 28.94], [-9.39, 7.59, 7.27], [-11.27, 6.5, 8.82], [-9.39, -1.08, 10.38], [-9.39, 7.59, 13.48], [-11.26, 6.5, 15.04], [-9.39, -1.08, 16.59], [-9.39, 7.59, 19.67], [-11.26, 6.5, 21.23], [-9.39, -1.08, 22.78], [-9.39, 7.58, 25.84], [-11.25, 6.51, 27.43], [-9.35, -1.08, 28.98], [-1.88, 1.08, 7.27], [-3.76, -0.01, 8.82], [-3.76, 2.17, 10.38], [-1.88, 1.08, 13.48], [-3.75, 0.0, 15.04], [-3.75, 2.17, 16.59], [-1.88, 1.08, 19.67], [-3.75, 0.0, 21.23], [-3.75, 2.17, 22.78], [-1.86, 1.1, 25.9], [-3.75, 0.01, 27.44], [-3.77, 2.17, 29.01], [-3.76, 4.33, 7.27], [-5.64, 3.25, 8.82], [-5.63, 5.42, 10.38], [-3.75, 4.34, 13.48], [-5.63, 3.25, 15.04], [-5.63, 5.42, 16.59], [-3.75, 4.34, 19.67], [-5.63, 3.25, 21.23], [-5.63, 5.42, 22.78], [-3.74, 4.35, 25.88], [-5.63, 3.26, 27.42], [-5.64, 5.42, 28.99], [-5.63, 7.59, 7.27], [-7.51, 6.5, 8.82], [-5.63, -1.08, 10.38], [-5.63, 7.59, 13.48], [-7.51, 6.5, 15.04], [-5.63, -1.08, 16.59], [-5.63, 7.59, 19.67], [-7.51, 6.5, 21.23], [-5.63, -1.08, 22.78], [-5.61, 7.6, 25.87], [-7.51, 6.51, 27.39], [-5.65, -1.09, 28.96], [-11.27, -2.17, 7.27], [-1.88, 9.75, 8.82], [-13.14, -1.08, 10.38], [-11.26, -2.17, 13.48], [0.0, 0.0, 15.04], [-13.14, -1.08, 16.59], [-11.26, -2.17, 19.67], [0.0, 0.0, 21.23], [-13.14, -1.08, 22.78], [-11.27, -2.17, 25.9], [-15.02, 6.51, 27.48], [-13.14, -1.08, 29.03], [-13.14, 1.08, 7.27], [-1.88, 3.25, 8.82], [-1.88, 5.42, 10.38], [-13.14, 1.08, 13.48], [-1.88, 3.25, 15.04], [-1.88, 5.42, 16.59], [-13.14, 1.08, 19.67], [-1.88, 3.25, 21.23], [-1.88, 5.42, 22.78], [-13.13, 1.09, 25.91], [-1.88, 3.26, 27.46], [-1.88, 5.43, 29.01], [-1.88, 7.59, 7.27], [-3.76, 6.5, 8.82], [-3.76, 8.67, 10.38], [-1.88, 7.59, 13.48], [-3.75, 6.5, 15.04], [-3.75, 8.67, 16.59], [-1.88, 7.59, 19.67], [-3.75, 6.5, 21.23], [-3.75, 8.67, 22.78], [-1.86, 7.6, 25.91], [-3.75, 6.51, 27.45], [-3.76, 8.68, 29.01], [-13.17, -1.32, 48.04], [-3.44, 6.87, 48.74], [-2.69, 7.83, 46.61], [-1.22, 0.51, 46.49], [-0.32, 1.63, 44.49], [-3.55, 6.77, 44.53], [-2.68, 7.85, 42.5], [-1.22, 0.52, 42.5], [-0.33, 1.61, 40.5], [-3.57, 6.75, 40.5], [-2.68, 7.85, 38.49], [-1.22, 0.52, 38.49], [-0.33, 1.62, 36.5], [-3.56, 6.77, 36.46], [-2.7, 7.82, 34.39], [-1.23, 0.5, 34.49], [-13.2, -1.34, 32.91], [-3.45, 6.86, 32.25], [-6.6, 0.31, 48.04], [-10.01, 5.24, 48.74], [-9.26, 6.21, 46.61], [-7.79, -1.11, 46.49], [-6.89, 0.0, 44.49], [-10.12, 5.15, 44.53], [-9.25, 6.22, 42.5], [-7.79, -1.11, 42.5], [-6.9, -0.01, 40.5], [-10.14, 5.13, 40.5], [-9.25, 6.22, 38.49], [-7.79, -1.11, 38.49], [-6.9, -0.0, 36.5], [-10.13, 5.14, 36.47], [-9.26, 6.2, 34.4], [-7.8, -1.12, 34.49], [-6.61, 0.3, 32.93], [-10.03, 5.23, 32.28], [-12.23, 5.73, 48.04], [-13.76, 0.9, 48.74], [-13.01, 1.87, 46.61], [-13.43, 4.31, 46.49], [-12.53, 5.42, 44.49], [-13.88, 0.81, 44.53], [-13.0, 1.89, 42.5], [-13.43, 4.31, 42.5], [-12.53, 5.41, 40.5], [-13.89, 0.79, 40.5], [-13.0, 1.89, 38.49], [-13.43, 4.31, 38.49], [-12.54, 5.42, 36.5], [-13.88, 0.8, 36.46], [-13.02, 1.86, 34.39], [-13.44, 4.29, 34.49], [-12.28, 5.7, 32.91], [-13.77, 0.9, 32.25], [-5.66, 7.35, 48.04], [-7.19, 2.53, 48.74], [-6.44, 3.5, 46.61], [-6.86, 5.93, 46.49], [-5.96, 7.05, 44.49], [-7.31, 2.44, 44.53], [-6.43, 3.51, 42.5], [-6.85, 5.94, 42.5], [-5.96, 7.03, 40.5], [-7.32, 2.42, 40.5], [-6.43, 3.51, 38.49], [-6.85, 5.94, 38.49], [-5.96, 7.05, 36.5], [-7.31, 2.43, 36.47], [-6.44, 3.5, 34.42], [-6.86, 5.93, 34.49], [-5.69, 7.34, 32.92], [-7.19, 2.54, 32.28], [-9.41, 3.02, 48.04], [-10.95, -1.81, 48.74], [-10.2, -0.84, 46.61], [-10.61, 1.6, 46.49], [-9.71, 2.71, 44.49], [-11.06, -1.9, 44.53], [-10.19, -0.82, 42.5], [-10.61, 1.6, 42.5], [-9.72, 2.7, 40.5], [-11.08, -1.92, 40.5], [-10.19, -0.82, 38.49], [-10.61, 1.6, 38.49], [-9.72, 2.71, 36.5], [-11.06, -1.9, 36.46], [-10.2, -0.85, 34.38], [-10.62, 1.58, 34.49], [-9.44, 3.0, 32.94], [-10.96, -1.81, 32.25], [-2.84, 4.64, 48.04], [-4.38, -0.18, 48.74], [-3.62, 0.79, 46.61], [-4.04, 3.22, 46.49], [-3.14, 4.34, 44.49], [-4.49, -0.27, 44.53], [-3.62, 0.8, 42.5], [-4.04, 3.23, 42.5], [-3.15, 4.32, 40.5], [-4.51, -0.29, 40.5], [-3.62, 0.8, 38.49], [-4.04, 3.23, 38.49], [-3.14, 4.34, 36.5], [-4.5, -0.28, 36.46], [-3.63, 0.78, 34.39], [-4.04, 3.21, 34.5], [-2.87, 4.62, 32.92], [-4.38, -0.17, 32.25]], "largest_force_eV_per_A": 0.021}, "run_times": ["structure search with the learned potential PET-MAD and D3 (240 atoms): 495 s on 16 vCPUs (AMD EPYC).", "r²SCAN+rVV10 potentials and edges of a bulk crystal in our DFT code, 2 runs (2 to 3 atoms): 3 to 4 s each on 16 vCPUs (AMD EPYC).", "HSE06 band edges of a bulk crystal in our DFT code, 2 runs (2 to 3 atoms): 6 s each on 16 vCPUs (AMD EPYC).", "r²SCAN+rVV10 relaxation of a slab in our DFT code, 3 runs (108 to 240 atoms): 84 to 909 s each on 16 vCPUs (AMD EPYC).", "r²SCAN+rVV10 single point of a slab in our DFT code, 3 runs (108 to 240 atoms): 45 to 549 s each on 16 vCPUs (AMD EPYC)."]}